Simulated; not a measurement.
{"material": "R-3m B₆As(0001) on Pa-3 SrN₂O₆(111)", "family": "junctions of semiconductors and insulators", "design": {"substrate": "SrN2O6", "film": "B6As", "fit": 1}, "method": "One abrupt interface between two stoichiometric slabs in vacuum, at 0 K, with the film strained to the substrate. Indices are on the axes of each space group's standard setting. Each crystal was relaxed beforehand in r²SCAN+rVV10 in VASP. The learned potential PET-MAD ranked its faces and endings, and with D3 chose the arrangement, and but for magnetic metals and some other magnets set the film's thinning and inner displacements and each slab's far face, which DFT holds as they are. r²SCAN+rVV10 in our DFT code (PAW, 480 eV, dipole correction) relaxed up to 6 Å on each side of the interface, and the same atoms of each slab alone, for up to three pairs of endings. The values are those of the pair with the highest work of separation less the cost of its two cuts, which is the potential's less what the bare slabs gain in DFT. Band edges are those of the unstrained bulk crystals in HSE06, plus any spin–orbit shift from r²SCAN in VASP, lined up by the atoms' potentials in each slab's middle, and followed to the interface along any field there.", "check_against_measurements": {"summary": "The valence offsets were compared with published measurements on 103 pairs, whatever face was measured, and the conduction offsets on 40, many of them derived from measured gaps. They were 0.91 and 0.93 eV off (root mean square). Half of the valence offsets were within 0.38 eV, but 19 missed by over 1 eV, and the worst by 3.9 eV. Sorted afterwards, those with a face that is said to be made neutral by a partly filled plane, or with a warning of a field, did no better than predicting no change, and those with a gap of over 6 eV were about 1.2 eV off. The work and the dipole are unchecked. About a fifth of the library was added after this comparison: most of its magnets, ordered alloys and semimetals, every crystal of over 24 atoms, and those with Pr, Nd or a noble gas.", "properties": {"valence offset": {"bar": "missed, with a mean error in a change of 0.92 eV, against a bar of 0.35 and 1.76 for predicting no change", "least_change_taken_as_resolved": "0.95 eV"}, "conduction offset": {"bar": "missed, with a mean error in a change of 0.70 eV, against a bar of 0.35 and 1.42 for predicting no change", "least_change_taken_as_resolved": "0.95 eV"}}}, "warnings": ["Only those faces of SrN₂O₆ that have small cells were tried, so it may have one of lower energy.", "Nothing tests how far the two crystals would react in time, or whether this interface could be grown. Other faces, endings or oxygen contents can give very different values."], "caution": "Some of these results are doubtful; see the notes after them.", "substrate": {"formula": "SrN2O6", "space_group": "Pa-3", "lattice_lengths_A": [7.684, 7.684, 7.684], "face": "(111)", "cells_in_the_ending": 1, "outer_planes_before_relaxing": "O₆, N₃ at 0.6 Å, NO₆ at 1.9 Å, Sr₄NO₃ at 2.2 Å", "on_the_relaxed_bare_face": "each element's outermost atom lies at a depth of 0.0 Å for O, 0.6 Å for N and 2.0 Å for Sr", "hse06_gap_eV": 5.78, "r2scan_rvv10_gap_without_spin_orbit_coupling_eV": 4.31, "spin_orbit_coupling_included": true, "bare_ionisation_energy_eV": 9.89, "bare_electron_affinity_eV": 4.1}, "film": {"formula": "B6As", "space_group": "R-3m", "lattice_lengths_A": [6.13, 6.13, 11.879], "face": "(0001)", "cells_in_the_ending": 1, "outer_planes_before_relaxing": "B₃, As at 0.6 Å, B₃ at 1.1 Å, B₃ at 1.7 Å", "on_the_relaxed_bare_face": "each element's outermost atom lies at a depth of 0.0 Å for B and 0.1 Å for As", "note": "The lattice lengths are the unstrained crystal's, and the bare levels the strained film's.", "hse06_gap_eV": 3.39, "r2scan_rvv10_gap_without_spin_orbit_coupling_eV": 2.84, "spin_orbit_coupling_included": true, "bare_ionisation_energy_eV": 7.11, "bare_electron_affinity_eV": 3.72}, "fit": "3 cells of B₆As(0001) on 1 of SrN₂O₆(111), with [01-10] along [10-1], in 102.3 Å² and 390 atoms; the film is strained by +2.4% and +2.4% in the plane and −0.9% along its normal", "values": {"valence_offset_eV": 1.58, "conduction_offset_eV": -0.81, "work_of_separation_J_per_m2": 2.16, "shortest_distance_across_A": 1.3, "interface_dipole_eV": -1.2, "alignment": "straddling (type I), with the lower conduction edge in B₆As and the higher valence edge in B₆As"}, "standard_errors": {}, "definitions": {"valence_offset_eV": "The film's valence edge less the substrate's.", "conduction_offset_eV": "The film's conduction edge less the substrate's.", "work_of_separation_J_per_m2": "The energy to part the interface into two relaxed slabs, with the film still strained.", "shortest_distance_across_A": "The shortest distance between an atom of the substrate and one of the film.", "interface_dipole_eV": "How far joining raises the film's levels against the substrate's, from where a common vacuum level puts them."}, "search": ["the learned potential PET-MAD, with D3's dispersion, relaxed 32 placings, and has a work of separation of 2.20 J/m² for this one", "SrN₂O₆ ends, before relaxing and in one cell of its face, in O₆, N₃ at 0.6 Å, NO₆ at 1.9 Å, Sr₄NO₃ at 2.2 Å", "B₆As ends, before relaxing and in one cell of its face, in B₃, As at 0.6 Å, B₃ at 1.1 Å, B₃ at 1.7 Å"], "other_endings": [], "bonding": "shortest distance across 1.30 Å (B–O, the film's atom first); contacts within 1.17 times their covalent radii and 0.7 Å of both atoms' shortest: B–O 6.8 per nm² at 1.30–1.45 Å, B–N 1.0 per nm² at 1.70 Å, As–N 1.0 per nm² at 2.04 Å, As–Sr 1.0 per nm² at 3.62 Å", "structure": {"cell_A": [[10.867, 0.0, 0.0], [-5.433, 9.411, 0.0], [0.0, 0.0, 56.0]], "symbols": "O O O O O O N N N O O O N O O O Sr Sr Sr Sr O O O N O O O N N N O O O O O O O O O O O O N N N O O O N O O O Sr Sr Sr Sr O O O N O O O N N N O O O O O O O O O O O O N N N O O O N O O O Sr Sr Sr Sr O O O N O O O N N N O O O O O O O O O O O O N N N O O O N O O O Sr Sr Sr Sr O O O N O O O N N N O O O O O O O O O O O O N N N O O O N O O O Sr Sr Sr Sr O O O N O O O N N N O O O O O O B B B As B B B B B B As B B B B B B As B B B B B B As B B B B B B As B B B B B B As B B B B B B As B B B B B B As B B B B B B As B B B B B B As B B B B B B As B B B B B B As B B B B B B As B B B B B B As B B B B B B As B B B B B B As B B B B B B As B B B B B B As B B B B B B As B B B B B B As B B B B B B As B B B B B B As B B B B B B As B B B B B B As B B B B B B As B B B B B B As B B B B B B As B B B B B B As B B B B B B As B B B B B B As B B B", "substrate_atoms": 180, "positions_from_the_learned_potential_A": [[3.96, 6.55, 7.32], [3.21, 0.15, 7.3], [9.08, 2.73, 7.3], [-1.39, 7.55, 7.27], [-0.44, 4.44, 7.27], [1.8, 6.83, 7.27], [-1.68, 8.59, 7.87], [-1.19, 3.68, 7.87], [2.84, 6.57, 7.87], [-1.38, 3.85, 9.11], [2.78, 6.3, 9.12], [-1.42, 8.68, 9.11], [10.86, 0.0, 9.1], [-4.43, 8.67, 9.12], [0.13, 1.24, 9.1], [4.28, 8.91, 9.12], [0.0, 6.27, 9.19], [5.36, 6.28, 9.44], [2.75, 1.5, 9.43], [8.18, 1.63, 9.44], [4.31, 3.71, 9.07], [5.48, 1.89, 9.09], [6.48, 3.81, 9.1], [5.42, 3.14, 9.08], [1.39, 8.74, 9.64], [-2.85, 6.25, 9.64], [1.44, 3.83, 9.64], [1.74, 4.09, 10.82], [1.01, 8.87, 10.82], [-2.76, 5.86, 10.83], [1.28, 5.1, 11.39], [0.36, 7.96, 11.39], [-1.65, 5.76, 11.38], [7.06, 5.58, 11.47], [2.52, 3.33, 11.46], [6.73, 0.51, 11.46], [3.8, 0.62, 11.69], [8.44, 2.99, 11.69], [4.06, 5.81, 11.7], [9.59, 1.15, 11.72], [5.08, 7.73, 11.73], [1.64, 0.55, 11.72], [9.18, 2.18, 12.3], [4.39, 6.86, 12.3], [2.73, 0.37, 12.3], [4.02, 7.03, 13.48], [-2.67, 9.38, 13.48], [-1.35, 2.41, 13.48], [5.43, 3.14, 13.67], [6.5, 2.47, 13.67], [5.48, 4.4, 13.67], [4.32, 2.55, 13.67], [-0.0, 0.0, 13.82], [5.43, 0.0, 13.82], [-2.72, 4.71, 13.82], [2.72, 4.71, 13.82], [-1.07, 6.95, 13.96], [-0.05, 5.02, 13.96], [1.11, 6.86, 13.96], [0.0, 6.27, 13.97], [1.41, 2.38, 14.16], [8.1, 0.03, 14.16], [6.79, 7.0, 14.16], [-3.74, 7.25, 15.35], [1.03, 2.54, 15.35], [2.72, 9.03, 15.35], [-4.13, 8.31, 15.9], [0.3, 1.68, 15.9], [3.83, 8.83, 15.9], [1.65, 8.8, 15.98], [-3.02, 6.44, 15.98], [1.36, 3.58, 15.98], [-1.65, 3.75, 16.09], [3.02, 6.11, 16.09], [-1.36, 8.97, 16.09], [4.13, 4.23, 16.17], [5.13, 1.46, 16.17], [7.04, 3.72, 16.17], [3.74, 5.3, 16.73], [4.41, 0.59, 16.73], [8.15, 3.52, 16.73], [4.02, 0.76, 17.91], [8.2, 3.1, 17.91], [4.08, 5.55, 17.91], [0.0, 6.27, 18.11], [1.07, 5.6, 18.11], [0.05, 7.53, 18.11], [-1.11, 5.69, 18.11], [5.43, 3.14, 18.25], [0.0, 3.14, 18.25], [2.72, 7.84, 18.25], [-2.72, 7.84, 18.25], [9.8, 0.67, 18.4], [5.39, 8.15, 18.4], [1.11, 0.59, 18.4], [-0.0, 0.0, 18.4], [6.85, 5.51, 18.6], [2.67, 3.17, 18.6], [6.79, 0.72, 18.6], [7.12, 0.98, 19.78], [6.46, 5.68, 19.78], [2.72, 2.75, 19.78], [6.74, 2.04, 20.34], [5.73, 4.82, 20.34], [3.83, 2.56, 20.34], [1.65, 2.53, 20.41], [7.85, 0.17, 20.41], [6.8, 6.72, 20.41], [3.78, 6.88, 20.53], [-2.42, 9.25, 20.53], [-1.36, 2.69, 20.53], [-1.3, 7.37, 20.61], [-0.3, 4.6, 20.61], [1.6, 6.85, 20.61], [-1.69, 8.43, 21.16], [-1.03, 3.73, 21.16], [2.72, 6.66, 21.16], [-1.41, 3.9, 22.35], [2.76, 6.24, 22.35], [-1.35, 8.69, 22.35], [-0.0, 0.0, 22.54], [-4.37, 8.74, 22.54], [0.05, 1.26, 22.54], [4.32, 8.82, 22.54], [0.0, 6.27, 22.69], [5.43, 6.27, 22.69], [2.72, 1.57, 22.69], [8.15, 1.57, 22.69], [4.37, 3.81, 22.84], [5.39, 1.88, 22.84], [6.55, 3.72, 22.84], [5.43, 3.14, 22.84], [1.41, 8.65, 23.03], [-2.76, 6.31, 23.03], [1.35, 3.86, 23.03], [1.69, 4.1, 24.22], [1.06, 8.77, 24.23], [-2.7, 5.86, 24.21], [1.31, 5.15, 24.78], [0.24, 7.96, 24.72], [-1.59, 5.61, 24.72], [7.11, 5.68, 24.85], [2.39, 3.28, 24.84], [6.95, 0.28, 24.94], [3.9, 0.68, 25.17], [8.2, 2.98, 25.12], [4.02, 5.86, 25.06], [9.61, 1.35, 24.96], [4.99, 7.78, 24.92], [1.74, 0.49, 25.03], [9.02, 2.23, 25.66], [4.21, 6.99, 25.52], [2.81, 0.35, 25.68], [3.65, 7.37, 26.58], [-2.66, 9.27, 26.83], [9.28, 2.3, 26.88], [5.2, 2.75, 27.32], [6.32, 2.18, 27.27], [5.1, 3.93, 26.92], [4.21, 2.14, 27.74], [10.78, 0.06, 26.81], [0.04, 9.01, 27.22], [7.68, 4.5, 27.3], [2.51, 4.85, 27.42], [-1.44, 6.77, 27.35], [-0.62, 4.78, 27.19], [0.67, 6.51, 26.98], [-0.46, 6.01, 27.18], [1.43, 2.17, 27.34], [8.28, 0.47, 28.5], [6.52, 7.24, 27.27], [6.71, 6.8, 28.37], [1.65, 2.21, 28.51], [3.14, 8.85, 29.04], [6.2, 7.59, 29.33], [0.74, 1.36, 29.2], [3.71, 5.83, 29.23], [1.07, 7.78, 29.24], [6.47, 4.2, 29.46], [0.99, 4.42, 29.35], [3.07, 2.03, 48.73], [4.47, 9.11, 48.73], [-2.36, 6.77, 48.73], [-0.09, 2.83, 48.65], [9.83, 1.19, 47.85], [1.81, 2.83, 47.85], [-1.03, 4.47, 47.85], [2.7, 1.38, 47.19], [5.2, 9.1, 47.19], [-2.73, 7.41, 47.19], [-3.71, 9.1, 46.73], [9.53, 0.67, 46.13], [2.41, 2.83, 46.14], [-1.33, 4.99, 46.14], [-0.65, 1.86, 45.01], [1.03, 2.82, 45.01], [-0.64, 3.8, 45.01], [-3.71, 9.1, 44.32], [0.73, 4.22, 43.95], [9.17, 2.84, 43.95], [0.7, 1.43, 43.95], [9.96, 1.44, 43.28], [1.52, 2.82, 43.28], [-0.88, 4.23, 43.27], [3.53, 2.83, 42.85], [0.47, 3.79, 42.2], [-1.2, 2.83, 42.21], [0.47, 1.86, 42.2], [-4.27, 8.14, 41.09], [-2.6, 9.1, 41.1], [1.17, 0.66, 41.09], [3.54, 2.83, 40.45], [2.54, 1.08, 40.02], [5.55, 9.11, 40.02], [-2.92, 7.7, 40.02], [6.34, 7.71, 39.35], [-2.1, 9.09, 39.35], [0.93, 1.09, 39.35], [-0.09, 2.83, 38.93], [2.28, 0.66, 38.28], [-4.83, 9.11, 38.28], [-3.15, 8.13, 38.28], [2.97, 1.87, 37.17], [4.65, 9.1, 37.17], [-2.45, 6.93, 37.17], [-0.09, 2.83, 36.52], [9.78, 1.08, 36.1], [1.93, 2.84, 36.1], [-1.11, 4.57, 36.1], [2.72, 1.44, 35.43], [5.14, 9.09, 35.43], [-2.69, 7.37, 35.42], [-3.71, 9.1, 35.02], [9.53, 0.65, 34.36], [2.4, 2.83, 34.36], [-1.34, 5.0, 34.37], [-0.65, 1.85, 33.24], [1.01, 2.84, 33.23], [-0.64, 3.82, 33.25], [-3.7, 9.1, 32.61], [0.73, 4.27, 32.19], [9.15, 2.85, 32.19], [0.74, 1.4, 32.17], [9.95, 1.4, 31.5], [1.58, 2.83, 31.55], [-0.94, 4.33, 31.55], [3.53, 2.86, 31.09], [0.49, 3.85, 30.4], [-0.99, 2.88, 30.65], [0.43, 1.95, 30.5], [-2.36, 5.16, 48.73], [4.47, 2.83, 48.73], [8.5, 0.5, 48.73], [5.35, 5.96, 48.65], [4.4, 4.33, 47.85], [7.24, 5.97, 47.85], [4.4, 7.61, 47.85], [8.14, 4.52, 47.19], [5.2, 2.83, 47.19], [8.13, 1.13, 47.19], [7.16, 2.83, 46.73], [4.1, 3.8, 46.13], [-3.03, 5.96, 46.14], [4.1, 8.13, 46.14], [4.78, 5.0, 45.01], [6.47, 5.96, 45.01], [4.79, 6.94, 45.01], [7.16, 2.83, 44.32], [6.16, 7.35, 43.95], [3.74, 5.98, 43.95], [6.14, 4.57, 43.95], [4.53, 4.58, 43.28], [6.95, 5.95, 43.28], [4.55, 7.37, 43.27], [-1.9, 5.97, 42.85], [5.91, 6.93, 42.2], [4.23, 5.97, 42.21], [5.9, 5.0, 42.2], [6.6, 1.87, 41.09], [8.27, 2.82, 41.1], [6.6, 3.8, 41.09], [-1.9, 5.97, 40.45], [7.97, 4.22, 40.02], [5.55, 2.84, 40.02], [7.95, 1.43, 40.02], [6.34, 1.44, 39.35], [8.76, 2.82, 39.35], [6.36, 4.23, 39.35], [5.34, 5.97, 38.93], [7.72, 3.79, 38.28], [6.04, 2.83, 38.28], [7.71, 1.86, 38.28], [-2.46, 5.0, 37.17], [4.65, 2.82, 37.17], [8.41, 0.66, 37.17], [5.35, 5.97, 36.52], [4.35, 4.22, 36.1], [7.36, 5.98, 36.1], [4.33, 7.7, 36.1], [8.15, 4.58, 35.43], [5.14, 2.82, 35.43], [8.17, 1.09, 35.42], [7.16, 2.83, 35.03], [4.1, 3.8, 34.37], [-3.02, 5.97, 34.37], [4.09, 8.13, 34.36], [4.8, 5.0, 33.25], [6.48, 5.97, 33.25], [4.79, 6.92, 33.24], [7.17, 2.85, 32.63], [6.18, 7.38, 32.18], [3.73, 5.94, 32.18], [6.19, 4.56, 32.22], [4.54, 4.5, 31.57], [7.06, 5.98, 31.56], [4.54, 7.37, 31.53], [-1.9, 5.99, 30.78], [5.9, 6.83, 30.55], [4.29, 5.9, 30.38], [6.02, 4.91, 30.45], [3.07, 8.3, 48.73], [-0.97, 5.97, 48.73], [3.07, 3.64, 48.73], [-0.09, 9.1, 48.65], [-1.03, 7.47, 47.85], [1.81, 9.1, 47.85], [4.4, 1.33, 47.85], [2.7, 7.66, 47.19], [-0.23, 5.97, 47.19], [2.7, 4.27, 47.19], [1.72, 5.97, 46.73], [-1.34, 6.94, 46.13], [2.41, 9.1, 46.14], [4.1, 1.85, 46.14], [-0.65, 8.13, 45.01], [1.03, 9.1, 45.01], [4.79, 0.66, 45.01], [1.73, 5.97, 44.32], [6.16, 1.08, 43.95], [-1.7, 9.11, 43.95], [0.7, 7.7, 43.95], [-0.9, 7.71, 43.28], [1.52, 9.09, 43.28], [4.55, 1.09, 43.27], [3.53, 9.1, 42.85], [5.91, 0.66, 42.2], [-1.2, 9.11, 42.21], [0.47, 8.13, 42.2], [1.16, 5.0, 41.09], [2.84, 5.96, 41.1], [1.17, 6.93, 41.09], [3.54, 9.1, 40.45], [2.54, 7.35, 40.02], [0.11, 5.98, 40.02], [2.52, 4.57, 40.02], [0.91, 4.58, 39.35], [3.33, 5.95, 39.35], [0.93, 7.37, 39.35], [-0.09, 9.1, 38.93], [2.28, 6.93, 38.28], [0.61, 5.97, 38.28], [2.28, 5.0, 38.28], [2.97, 8.14, 37.17], [-0.79, 5.96, 37.17], [2.98, 3.8, 37.17], [-0.09, 9.1, 36.52], [-1.08, 7.35, 36.1], [1.93, 9.11, 36.1], [4.33, 1.43, 36.1], [2.72, 7.71, 35.43], [-0.29, 5.95, 35.43], [2.74, 4.23, 35.42], [1.72, 5.97, 35.01], [-1.33, 6.93, 34.35], [2.4, 9.1, 34.36], [4.09, 1.85, 34.38], [-0.64, 8.13, 33.22], [1.0, 9.11, 33.26], [4.77, 0.67, 33.28], [1.74, 5.98, 32.59], [6.17, 1.15, 32.23], [-1.73, 9.1, 32.16], [0.74, 7.7, 32.16], [-0.92, 7.65, 31.48], [1.58, 9.15, 31.59], [4.51, 1.17, 31.57], [3.53, 9.07, 31.08], [5.82, 0.57, 30.65], [-0.98, 9.15, 30.61], [0.54, 8.23, 30.36]], "relaxed_positions_A": [[3.96, 6.55, 7.32], [3.21, 0.15, 7.3], [9.08, 2.73, 7.3], [-1.39, 7.55, 7.27], [-0.44, 4.44, 7.27], [1.8, 6.83, 7.27], [-1.68, 8.59, 7.87], [-1.19, 3.68, 7.87], [2.84, 6.57, 7.87], [-1.38, 3.85, 9.11], [2.78, 6.3, 9.12], [-1.42, 8.68, 9.11], [10.86, 0.0, 9.1], [-4.43, 8.67, 9.12], [0.13, 1.24, 9.1], [4.28, 8.91, 9.12], [0.0, 6.27, 9.19], [5.36, 6.28, 9.44], [2.75, 1.5, 9.43], [8.18, 1.63, 9.44], [4.31, 3.71, 9.07], [5.48, 1.89, 9.09], [6.48, 3.81, 9.1], [5.42, 3.14, 9.08], [1.39, 8.74, 9.64], [-2.85, 6.25, 9.64], [1.44, 3.83, 9.64], [1.74, 4.09, 10.82], [1.01, 8.87, 10.82], [-2.76, 5.86, 10.83], [1.28, 5.1, 11.39], [0.36, 7.96, 11.39], [-1.65, 5.76, 11.38], [7.06, 5.58, 11.47], [2.52, 3.33, 11.46], [6.73, 0.51, 11.46], [3.8, 0.62, 11.69], [8.44, 2.99, 11.69], [4.06, 5.81, 11.7], [9.59, 1.15, 11.72], [5.08, 7.73, 11.73], [1.64, 0.55, 11.72], [9.18, 2.18, 12.3], [4.39, 6.86, 12.3], [2.73, 0.37, 12.3], [4.02, 7.03, 13.48], [-2.67, 9.38, 13.48], [-1.35, 2.41, 13.48], [5.43, 3.14, 13.67], [6.5, 2.47, 13.67], [5.48, 4.4, 13.67], [4.32, 2.55, 13.67], [0.0, 0.0, 13.82], [5.43, 0.0, 13.82], [-2.72, 4.71, 13.82], [2.72, 4.71, 13.82], [-1.07, 6.95, 13.96], [-0.05, 5.02, 13.96], [1.11, 6.86, 13.96], [0.0, 6.27, 13.97], [1.41, 2.38, 14.16], [8.1, 0.03, 14.16], [6.79, 7.0, 14.16], [-3.74, 7.25, 15.35], [1.03, 2.54, 15.35], [2.72, 9.03, 15.35], [-4.13, 8.31, 15.9], [0.3, 1.68, 15.9], [3.83, 8.83, 15.9], [1.65, 8.8, 15.98], [-3.02, 6.44, 15.98], [1.36, 3.58, 15.98], [-1.65, 3.75, 16.09], [3.02, 6.11, 16.09], [-1.36, 8.97, 16.09], [4.13, 4.23, 16.17], [5.13, 1.46, 16.17], [7.04, 3.72, 16.17], [3.74, 5.3, 16.73], [4.41, 0.59, 16.73], [8.15, 3.52, 16.73], [4.02, 0.76, 17.91], [8.2, 3.1, 17.91], [4.08, 5.55, 17.91], [0.0, 6.27, 18.11], [1.07, 5.6, 18.11], [0.05, 7.53, 18.11], [-1.11, 5.69, 18.11], [5.43, 3.14, 18.25], [0.0, 3.14, 18.25], [2.72, 7.84, 18.25], [-2.72, 7.84, 18.25], [9.8, 0.67, 18.4], [5.39, 8.15, 18.4], [1.11, 0.59, 18.4], [0.0, 0.0, 18.4], [6.85, 5.51, 18.6], [2.67, 3.17, 18.6], [6.79, 0.72, 18.6], [7.12, 0.98, 19.78], [6.46, 5.68, 19.78], [2.72, 2.75, 19.78], [6.74, 2.04, 20.34], [5.73, 4.82, 20.34], [3.83, 2.56, 20.34], [1.65, 2.53, 20.41], [7.85, 0.17, 20.41], [6.8, 6.72, 20.41], [3.78, 6.88, 20.53], [-2.42, 9.25, 20.53], [-1.36, 2.69, 20.53], [-1.3, 7.37, 20.61], [-0.3, 4.6, 20.61], [1.6, 6.85, 20.61], [-1.69, 8.43, 21.16], [-1.03, 3.73, 21.16], [2.72, 6.66, 21.16], [-1.41, 3.9, 22.35], [2.76, 6.24, 22.35], [-1.35, 8.69, 22.35], [0.0, 0.0, 22.54], [-4.37, 8.74, 22.54], [0.05, 1.26, 22.54], [4.32, 8.82, 22.54], [0.0, 6.27, 22.69], [5.43, 6.27, 22.69], [2.72, 1.57, 22.69], [8.15, 1.57, 22.69], [4.37, 3.81, 22.84], [5.39, 1.88, 22.84], [6.55, 3.72, 22.84], [5.43, 3.14, 22.84], [1.41, 8.65, 23.03], [-2.76, 6.31, 23.03], [1.35, 3.86, 23.03], [1.75, 4.19, 24.17], [0.96, 8.83, 24.19], [-2.73, 5.89, 24.22], [1.35, 5.28, 24.67], [0.02, 8.15, 24.62], [-1.63, 5.7, 24.77], [7.06, 5.66, 24.83], [2.53, 3.46, 24.81], [6.93, 0.3, 24.92], [4.06, 1.01, 25.28], [8.49, 2.99, 25.02], [4.04, 6.29, 24.96], [9.67, 1.18, 25.12], [5.36, 8.0, 25.01], [1.92, 0.71, 25.16], [9.21, 2.2, 25.67], [4.48, 7.31, 25.54], [3.0, 0.67, 25.82], [4.02, 7.61, 26.68], [-2.45, 9.69, 27.01], [9.46, 2.42, 26.88], [5.37, 3.09, 27.14], [6.47, 2.51, 26.9], [5.21, 4.27, 26.74], [4.48, 2.48, 27.74], [11.12, 0.27, 27.15], [0.34, 9.41, 27.34], [8.01, 4.64, 27.25], [2.73, 5.2, 26.96], [-1.11, 7.18, 27.23], [-0.17, 5.23, 27.08], [0.98, 7.01, 26.67], [-0.11, 6.47, 27.0], [1.58, 2.85, 27.36], [6.88, 1.2, 29.56], [6.9, 7.37, 27.24], [6.81, 6.74, 28.27], [1.52, 2.82, 28.56], [2.96, 10.48, 29.68], [6.04, 7.37, 29.16], [0.59, 0.72, 29.44], [3.4, 5.58, 29.15], [1.09, 7.61, 29.16], [6.45, 4.13, 29.27], [0.48, 3.63, 29.03], [2.91, 1.81, 48.66], [4.3, 8.89, 48.67], [-2.53, 6.56, 48.66], [-0.25, 2.61, 48.58], [9.67, 0.98, 47.78], [1.64, 2.62, 47.78], [-1.19, 4.26, 47.78], [2.54, 1.17, 47.12], [5.04, 8.89, 47.12], [-2.9, 7.2, 47.12], [-3.87, 8.89, 46.66], [9.36, 0.45, 46.07], [2.24, 2.61, 46.07], [-1.5, 4.78, 46.07], [-0.82, 1.65, 44.94], [0.87, 2.61, 44.94], [-0.81, 3.59, 44.94], [-3.87, 8.89, 44.26], [0.56, 4.0, 43.88], [9.01, 2.63, 43.88], [0.54, 1.22, 43.88], [9.8, 1.23, 43.21], [1.35, 2.6, 43.21], [-1.05, 4.02, 43.2], [3.37, 2.62, 42.79], [0.31, 3.58, 42.13], [-1.37, 2.62, 42.14], [0.3, 1.65, 42.14], [-4.44, 7.93, 41.03], [-2.76, 8.89, 41.03], [1.0, 0.45, 41.03], [3.37, 2.62, 40.38], [2.37, 0.87, 39.96], [5.38, 8.9, 39.95], [-3.08, 7.49, 39.96], [6.18, 7.5, 39.28], [-2.27, 8.88, 39.28], [0.76, 0.88, 39.28], [-0.25, 2.62, 38.86], [2.12, 0.44, 38.21], [-4.99, 8.89, 38.21], [-3.32, 7.92, 38.21], [2.81, 1.65, 37.1], [4.48, 8.89, 37.1], [-2.62, 6.72, 37.1], [-0.25, 2.62, 36.45], [9.62, 0.87, 36.03], [1.76, 2.63, 36.03], [-1.27, 4.35, 36.03], [2.56, 1.23, 35.36], [4.98, 8.88, 35.36], [-2.86, 7.15, 35.36], [-3.86, 8.88, 34.93], [9.38, 0.46, 34.33], [2.26, 2.64, 34.28], [-1.52, 4.8, 34.27], [-0.76, 1.68, 33.3], [0.87, 2.64, 33.18], [-0.84, 3.61, 33.13], [-3.83, 8.87, 32.51], [0.49, 3.98, 31.98], [8.96, 2.55, 32.19], [0.59, 1.17, 32.23], [9.82, 1.08, 31.73], [1.33, 2.54, 31.44], [-1.2, 3.95, 31.33], [3.34, 2.63, 31.08], [0.08, 3.24, 30.34], [-1.52, 2.19, 30.53], [0.18, 1.45, 30.48], [-2.53, 4.95, 48.66], [4.3, 2.62, 48.67], [8.34, 0.29, 48.66], [5.18, 5.75, 48.58], [4.24, 4.12, 47.78], [7.07, 5.75, 47.78], [4.24, 7.39, 47.78], [7.97, 4.31, 47.12], [5.04, 2.62, 47.12], [7.97, 0.92, 47.12], [6.99, 2.62, 46.66], [3.93, 3.59, 46.07], [-3.19, 5.75, 46.07], [3.94, 7.91, 46.07], [4.62, 4.78, 44.94], [6.3, 5.75, 44.94], [4.62, 6.73, 44.94], [6.99, 2.62, 44.26], [6.0, 7.14, 43.88], [3.57, 5.76, 43.88], [5.97, 4.35, 43.88], [4.37, 4.36, 43.21], [6.79, 5.74, 43.21], [4.39, 7.15, 43.2], [-2.07, 5.75, 42.79], [5.74, 6.72, 42.13], [4.06, 5.76, 42.14], [5.74, 4.78, 42.14], [6.43, 1.65, 41.03], [8.1, 2.61, 41.03], [6.44, 3.58, 41.03], [-2.06, 5.75, 40.38], [7.81, 4.0, 39.96], [5.38, 2.63, 39.95], [7.78, 1.22, 39.96], [6.18, 1.23, 39.28], [8.6, 2.6, 39.28], [6.2, 4.02, 39.28], [5.18, 5.75, 38.86], [7.55, 3.58, 38.21], [5.88, 2.62, 38.21], [7.55, 1.65, 38.21], [-2.62, 4.79, 37.1], [4.48, 2.61, 37.1], [8.25, 0.45, 37.1], [5.18, 5.75, 36.45], [4.18, 4.0, 36.03], [7.19, 5.76, 36.03], [4.16, 7.49, 36.03], [7.99, 4.36, 35.36], [4.98, 2.6, 35.36], [8.01, 0.88, 35.36], [6.99, 2.62, 34.99], [3.94, 3.6, 34.29], [-3.19, 5.76, 34.27], [3.91, 7.93, 34.26], [4.63, 4.8, 33.14], [6.3, 5.77, 33.12], [4.6, 6.75, 33.08], [7.0, 2.64, 32.62], [6.0, 7.18, 32.02], [3.55, 5.72, 32.0], [6.01, 4.33, 32.07], [4.38, 4.28, 31.43], [6.89, 5.77, 31.42], [4.36, 7.15, 31.3], [-2.06, 5.73, 30.62], [5.72, 6.6, 30.36], [4.1, 5.7, 30.24], [5.91, 4.76, 30.28], [2.91, 8.09, 48.66], [-1.13, 5.76, 48.67], [2.91, 3.42, 48.66], [-0.25, 8.89, 48.58], [-1.2, 7.25, 47.78], [1.64, 8.89, 47.78], [4.24, 1.12, 47.78], [2.54, 7.45, 47.12], [-0.4, 5.75, 47.12], [2.53, 4.06, 47.12], [1.56, 5.75, 46.66], [-1.5, 6.73, 46.07], [2.24, 8.89, 46.07], [3.94, 1.64, 46.07], [-0.82, 7.92, 44.94], [0.87, 8.88, 44.94], [4.62, 0.45, 44.94], [1.56, 5.75, 44.26], [6.0, 0.87, 43.88], [-1.86, 8.9, 43.88], [0.54, 7.49, 43.88], [-1.07, 7.5, 43.21], [1.35, 8.88, 43.21], [4.39, 0.88, 43.2], [3.37, 8.89, 42.79], [5.74, 0.44, 42.13], [-1.37, 8.89, 42.14], [0.3, 7.92, 42.14], [1.0, 4.79, 41.03], [2.67, 5.75, 41.03], [1.0, 6.72, 41.03], [3.37, 8.89, 40.38], [2.37, 7.14, 39.96], [-0.05, 5.76, 39.95], [2.35, 4.35, 39.96], [0.74, 4.36, 39.28], [3.17, 5.74, 39.28], [0.76, 7.15, 39.28], [-0.25, 8.89, 38.86], [2.12, 6.72, 38.21], [0.44, 5.76, 38.21], [2.11, 4.78, 38.21], [2.81, 7.93, 37.1], [-0.95, 5.75, 37.1], [2.82, 3.58, 37.1], [-0.25, 8.89, 36.45], [-1.25, 7.14, 36.03], [1.76, 8.9, 36.03], [4.16, 1.22, 36.03], [2.56, 7.5, 35.36], [-0.46, 5.74, 35.36], [2.57, 4.02, 35.36], [1.55, 5.74, 34.89], [-1.52, 6.71, 34.27], [2.25, 8.89, 34.3], [3.91, 1.65, 34.29], [-0.81, 7.89, 33.13], [0.82, 8.87, 33.22], [4.62, 0.45, 33.19], [1.55, 5.71, 32.44], [6.03, 0.92, 32.23], [-1.82, 8.89, 32.04], [0.57, 7.46, 32.08], [-1.03, 7.42, 31.34], [1.43, 8.9, 31.6], [4.45, 0.98, 31.44], [3.33, 8.99, 31.02], [6.03, 0.53, 30.51], [-0.92, 8.96, 30.54], [0.5, 8.02, 30.25]], "largest_force_eV_per_A": 0.141}, "notes_on_the_results": {"warnings": ["The joined cell has rearranged, moving an atom of O in SrN₂O₆ by 3.3 Å, and another search could end elsewhere.", "The crystals have begun to react or mix, and the values include that. These atoms have lost at least half of their shortest bonds to their own crystal, and are bonded to the other: 1 N of SrN₂O₆ (from O to B) and 4 O of SrN₂O₆ (from N to B)."]}, "run_times": ["structure search with the learned potential PET-MAD and D3 (390 atoms): 2,079 s on 16 vCPUs (AMD EPYC).", "r²SCAN+rVV10 potentials and edges of a bulk crystal in our DFT code, 2 runs (14 to 36 atoms): 6 s each on 16 vCPUs (AMD EPYC).", "HSE06 band edges of a bulk crystal in our DFT code (36 atoms): 16 s on 60 vCPUs (AMD EPYC).", "HSE06 band edges of a bulk crystal in our DFT code (14 atoms): 7 s on 16 vCPUs (AMD EPYC).", "r²SCAN+rVV10 relaxation of a slab in our DFT code, 5 runs (180 to 390 atoms): 181 to 3,942 s each on 16 vCPUs (AMD EPYC, Intel Xeon).", "r²SCAN+rVV10 single point of a slab in our DFT code, 3 runs (180 to 390 atoms): 80 to 469 s each on 16 vCPUs (AMD EPYC, Intel Xeon)."]}